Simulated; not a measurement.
{"formula": "YMg5Pd", "space_group": "Cmcm", "property": "Bader charges", "method": {"name": "r²SCAN, with Bader's analysis of the density", "program": "our DFT code", "known_error": "In our tests on over 100 crystals, our DFT code's and VASP's mean charges of an element differed by 0.01 e in the median, and by about 0.3 e at most, in perchlorates, where our DFT code's match a calculation with all the electrons."}, "notes": ["Sites are numbered by element in the order of the structure's list, and are given only where an element's atoms differ by 0.05 e or more.", "A Bader charge is not an oxidation state: in a salt it's usually smaller, and in an alloy it also counts how the atoms share the space.", "Our own script averages the atoms' charges, and gives any maximum of the density on a bond between two like atoms of a non-metal or metalloid to those atoms.", "Electrons between the atoms, as in an electride, count as an atom's unless the density has a maximum there."], "structure": {"cell": {"a": 4.49, "b": 10.053, "c": 13.694}, "sites": [["Y", "4c", 0, 0.1142, 0.25], ["Mg", "4a", 0, 0, 0], ["Mg", "8f", 0, 0.2935, 0.5747], ["Mg", "8f", 0, 0.4068, 0.14], ["Pd", "4c", 0, 0.8283, 0.25]], "relaxed_in": "r²SCAN", "starting_structure": "a guess, made by putting other elements into another crystal's structure, and relaxing or resizing it with learned potentials"}, "values": {"mean_charges_e": {"Y": 1.46, "Mg": 0.48, "Pd": -3.84}, "charges_of_unlike_sites_e": {"Mg1": 0.05, "Mg2": 0.17, "Mg3": 1.0}, "mean_basin_volumes_Å3": {"Y": 19.2, "Mg": 17.5, "Pd": 47.7}}, "ground_state": {"method": "r²SCAN", "program": "our DFT code", "energy_above_hull_meV_per_atom": 0, "magnetic_order": "none"}, "run_times": {"this_property": ["Our DFT code, r²SCAN single point with Bader charges (14 atoms, 288 k-points): 14 s on 16 vCPUs (AMD EPYC)."]}}